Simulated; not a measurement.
{"formula": "Cs2PdAt6", "space_group": "Fm-3m", "property": "relaxed structure and formation energy", "method": {"name": "r²SCAN+rVV10", "program": "our DFT code", "known_error": "On compounds with a large volume per atom in our tests, it missed measured formation enthalpies by 0.06 eV per atom and volumes by 1.7% on average."}, "notes": ["A learned potential took the relaxation's first steps, and DFT finished it. No distortion of lower symmetry was looked for, except any that an order of spins or orbitals brings, so the crystal may be unstable against one.", "The values with spin–orbit coupling rest on a further run, with no atom moved. All the others leave it out. In our tests on six compounds, our DFT code and VASP differed by 0.01 eV per atom on average in the coupling's effect on the formation energy.", "The hull is built from a list of measured and predicted phases of these elements, in the same method. Most of those were relaxed by a learned potential and then loosely by DFT, which in a few left the potential's cell as it was.", "The states at the Fermi level are averaged over about 0.1 eV.", "Nearly all the compounds of At from which the hull is built are copies of like elements' compounds, so a missing competing phase is likelier than usual.", "Spin–orbit coupling, left out unless a result names it, is strong in At. In our r²SCAN tests it raised four astatides' formation energies by 0.2 eV per At atom, lowered KAtF₄'s by as much, and narrowed the astatides' gaps by up to 0.9 eV.", "Astatine has no stable isotope, so this crystal is radioactive."], "values": {"formation_energy_eV_per_atom": -0.788, "energy_above_hull_meV_per_atom": 0, "band_gap_eV": 0.0, "states_at_fermi_level_per_eV_per_atom": 0.33, "unenhanced_sommerfeld_coefficient_mJ_per_K2_per_mol_of_atoms": 0.79, "density_g_per_cm3": 7.12, "volume_Å3_per_atom": 42.27, "magnetic_order": "none", "formation_energy_with_spin_orbit_eV_per_atom": -0.767, "band_gap_with_spin_orbit_eV": 0.0, "states_at_fermi_level_with_spin_orbit_per_eV_per_atom": 0.4, "dimensions_of_bonding": 3, "is_polar": false, "nearest_neighbours_Å": {"Pd–At": 2.81, "Cs–At": 4.07}, "neighbours": {"Cs": "12 At at 4.07 Å [CsAt₁₂ cuboctahedron]", "Pd": "6 At at 2.81 Å [PdAt₆ octahedron]", "At": "1 Pd at 2.81 Å and 4 Cs at 4.07 Å"}, "lowest_mixture_of_other_formulas": [{"formula": "CsAt3", "space_group": "Pnma", "share_of_atoms": 0.444, "formation_energy_eV_per_atom": -0.846, "structure_is_by_analogy": true}, {"formula": "PdAt2", "space_group": "P2_1/c", "share_of_atoms": 0.333, "formation_energy_eV_per_atom": -0.143, "structure_is_by_analogy": true}, {"formula": "CsAt", "space_group": "Pm-3m", "share_of_atoms": 0.222, "formation_energy_eV_per_atom": -1.614, "structure_is_by_analogy": true}], "energy_above_that_mixture_meV_per_atom": -5}, "structure": {"cell": {"a": 11.502}, "sites": [["Cs", "8c", 0.25, 0.25, 0.25], ["Pd", "4a", 0, 0, 0], ["At", "24e", 0.2442, 0, 0]], "relaxed_in": "r²SCAN+rVV10", "before_relaxation": {"source": "a guess, made by putting other elements into another crystal's structure, with its cell estimated from like compounds, by learned potentials and a fit to DFT's volumes", "space_group": "Fm-3m", "cell": {"a": 11.788}, "sites": [["Cs", "8c", 0.25, 0.25, 0.25], ["Pd", "4a", 0, 0, 0], ["At", "24e", 0.2399, 0, 0]]}}, "notes_on_the_results": {"notes": ["The formation energy is relative to bcc Cs, fcc Pd (ferromagnetic in r²SCAN+rVV10, unlike the real metal; the moments lower that metal by about 10 meV per Pd atom) and solid At₂ (a calculated form, as the solid has never been made).", "Another structure of this formula, one built by analogy with a form of Cs₂PdI₆, in space group I4/mmm, lies 4 meV per atom above the crystal, which counts as a tie, and its volume is about 5% larger.", "The relaxed crystal is itself among the listed phases, one built by analogy with a form of Cs₂PdI₆.", "No lower state came from starting with parallel or opposed spins."]}, "run_times": {"relaxation_and_ground_state": ["The learned potential PET-MAD, first guess at the structure, which DFT may not use (9 atoms): 13 s on 4 vCPUs (Intel Xeon).", "Our DFT code, r²SCAN+rVV10 single point, 6 runs (9 atoms): from 23 s (108 k-points, light settings) to 70 s (3×3×3 k-mesh, spin-polarised) on 4 vCPUs (Intel Xeon), summing to 4.3 min.", "Our DFT code, r²SCAN+rVV10 single point, 2 runs (18 atoms, spin-polarised, light settings): 35 s (54 k-points) and 2.2 min (64 k-points) on 16 vCPUs (Intel Xeon).", "Our DFT code, r²SCAN+rVV10 relaxation, 2 runs (9 atoms): 28 s (6×6×6 k-mesh, 2 steps) and 2.3 min (5×5×5 k-mesh, 16 steps) on 16 vCPUs (Intel Xeon).", "Our DFT code, r²SCAN+rVV10 single point with band energies (9 atoms, 5×5×5 k-mesh, bands at 29 k-points): 54 s on 4 vCPUs (Intel Xeon).", "Our DFT code, r²SCAN+rVV10 single point with density of states (9 atoms, 4×4×4 k-mesh, 8×8×8 k-mesh for the density of states): 53 s on 4 vCPUs (Intel Xeon).", "Our DFT code, r²SCAN+rVV10+SOC single point with density of states (9 atoms, 4×4×4 k-mesh, 8×8×8 k-mesh for the density of states): 1.9 min on 16 vCPUs (Intel Xeon).", "Together these used 2.4 vCPU-hours."]}}